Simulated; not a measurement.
{"series": "Paramagnetic defects on a site of O in quartz-type GeO₂, at the charge 0", "what_changes": "what is there (a small v is a vacancy)", "about": "These values are gathered from the members' own records, and the series may have further members that aren't given here. A pair of members is compared in the methods that have both. The methods disagree on it if two put it in opposite orders, each by more than any stated margin, and it's otherwise too close to tell if one is within that margin. Signs are counted likewise. A percentage is null where the mean size is within the margin. Agreement between methods doesn't show that they're right.", "quantities": [{"quantity": "the principal hyperfine coupling of ⁷³Ge, for the shell and along the axis where it's largest in HSE06, in MHz", "methods_and_checks": ["These are calculated by DFT in VASP, in HSE06, a dielectric-dependent PBE0, r²SCAN and PBEsol, all at HSE06's static structure, with no spin–orbit coupling. Even in the hybrids, a small isotropic part can be off by tens of per cent or more for that reason, as each record's tests on radicals show. Each cell has one k-point. For the same spin density a coupling goes as 1/S. Against measured couplings, HSE06's median error in size was 7% for nuclei other than transition-metal guests' own, which passed our check, and 39% for those, which missed it: d³ and d⁵ ions were too small, and the d⁷ and d⁸ ions of Co, Ni and Cu too large."], "members": [{"member": "F_O, S = 1/2", "note": "never the lowest charge", "HSE06": -792.0, "DD-PBE0": -815.0, "r²SCAN": -765.0, "PBEsol": -685.0}, {"member": "N_O, S = 1/2", "HSE06": 23.7, "DD-PBE0": 24.8, "r²SCAN": 23.2, "PBEsol": 22.8}], "agreement": {"margin": 1.0, "all methods": {"on_each_member's_sign": {"agree": 2, "disagree": 0}, "on_each_pair's_order": {"agree": 1, "disagree": 0}}, "DD-PBE0 against HSE06": {"on_each_member's_sign": {"agree": 2, "disagree": 0}, "on_each_pair's_order": {"agree": 1, "disagree": 0}, "mean_difference": -10.9, "mean_absolute_difference_as_percent_of_the_mean_size": 3.0, "mean_absolute_difference_in_changes_between_members_as_percent_of_their_mean_size": 3.0}, "r²SCAN against HSE06": {"on_each_member's_sign": {"agree": 2, "disagree": 0}, "on_each_pair's_order": {"agree": 1, "disagree": 0}, "mean_difference": 13.2, "mean_absolute_difference_as_percent_of_the_mean_size": 3.4, "mean_absolute_difference_in_changes_between_members_as_percent_of_their_mean_size": 3.4}, "PBEsol against HSE06": {"on_each_member's_sign": {"agree": 2, "disagree": 0}, "on_each_pair's_order": {"agree": 1, "disagree": 0}, "mean_difference": 53.0, "mean_absolute_difference_as_percent_of_the_mean_size": 13.2, "mean_absolute_difference_in_changes_between_members_as_percent_of_their_mean_size": 13.2}}}, {"quantity": "the principal hyperfine coupling of ¹⁷O, for the shell and along the axis where it's largest in HSE06, in MHz", "methods_and_checks": ["These are calculated by DFT in VASP, in HSE06, a dielectric-dependent PBE0, r²SCAN and PBEsol, all at HSE06's static structure, with no spin–orbit coupling. Even in the hybrids, a small isotropic part can be off by tens of per cent or more for that reason, as each record's tests on radicals show. Each cell has one k-point. For the same spin density a coupling goes as 1/S. Against measured couplings, HSE06's median error in size was 7% for nuclei other than transition-metal guests' own, which passed our check, and 39% for those, which missed it: d³ and d⁵ ions were too small, and the d⁷ and d⁸ ions of Co, Ni and Cu too large."], "members": [{"member": "F_O, S = 1/2", "note": "never the lowest charge", "HSE06": -125.0, "DD-PBE0": -126.0, "r²SCAN": -129.0, "PBEsol": -118.0}, {"member": "N_O, S = 1/2", "HSE06": -13.6, "DD-PBE0": -13.3, "r²SCAN": -16.3, "PBEsol": -15.9}], "agreement": {"margin": 1.0, "all methods": {"on_each_member's_sign": {"agree": 2, "disagree": 0}, "on_each_pair's_order": {"agree": 1, "disagree": 0}}, "DD-PBE0 against HSE06": {"on_each_member's_sign": {"agree": 2, "disagree": 0}, "on_each_pair's_order": {"agree": 1, "disagree": 0}, "mean_difference": -0.35, "mean_absolute_difference_as_percent_of_the_mean_size": 0.9, "mean_absolute_difference_in_changes_between_members_as_percent_of_their_mean_size": 1.2}, "r²SCAN against HSE06": {"on_each_member's_sign": {"agree": 2, "disagree": 0}, "on_each_pair's_order": {"agree": 1, "disagree": 0}, "mean_difference": -3.35, "mean_absolute_difference_as_percent_of_the_mean_size": 4.8, "mean_absolute_difference_in_changes_between_members_as_percent_of_their_mean_size": 1.2}, "PBEsol against HSE06": {"on_each_member's_sign": {"agree": 2, "disagree": 0}, "on_each_pair's_order": {"agree": 1, "disagree": 0}, "mean_difference": 2.35, "mean_absolute_difference_as_percent_of_the_mean_size": 6.7, "mean_absolute_difference_in_changes_between_members_as_percent_of_their_mean_size": 8.3}}}]}